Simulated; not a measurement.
{"formula": "Ca6Au5P", "space_group": "Immm", "property": "orbital make-up of the electronic states", "method": {"name": "r²SCAN, with Löwdin's projections of the states", "program": "our DFT code", "known_error": "In our tests on 61 crystals, our DFT code and VASP agreed within 0.05 eV on a centre and 1 point on a share nine times in ten, but another choice of orbitals often changes a share by 10 to 60% of itself, and typically moves a centre by 0.1 eV, or by 0.3 for an early metal's d and 0.7 for a metal's p."}, "notes": ["Our DFT code projects the states on free atoms' orbitals, made orthogonal by Löwdin's method, and our own script averages over energy, so counts and shares are approximate.", "A shell's centre is the mean energy of the middle 80% of its filled states, over all its element's atoms, and its marks are the means around their 10% and 90% points. Its count includes its share of the bonds, so a formally empty shell has one too.", "Energies are from the Fermi level, and states are counted down to −12 eV, or −17 for P 3p. A shell may have gaps between its marks, so its centre is a mean and needn't be a level. Weight in a distant band can pull a mark far out, and the centre too.", "Densities of states are of both spins, and are converged to about 5%, except beside narrow peaks and in dips. Those at the Fermi level are averaged over about 0.1 eV, so beside a steep edge they take in its tail.", "The empty d shell of Ca is projected on for the shares, and not for the counts.", "The d shell of Ca is wide enough to take in part of the neighbours' states, so its weight at the Fermi level can be too high.", "These states are calculated without spin–orbit coupling, which would split Au 5d."], "caution": "Some of these results are doubtful; see the notes after them.", "values": {"filled_shells": {"Au 5d": {"electrons_per_atom": 9.9, "centre_eV": -4.73, "lower_mark_eV": -5.3, "upper_mark_eV": -4.0}, "P 3p": {"electrons_per_atom": 4.9, "centre_eV": -2.38, "lower_mark_eV": -4.2, "upper_mark_eV": -1.2}}, "states_at_the_fermi_level_per_eV_per_atom": 0.41, "mean_states_per_eV_per_atom_in_ranges_from_the_fermi_level": {"−1.5 to 0 eV": 0.27, "−0.3 to 0 eV": 0.39, "0 to 0.3 eV": 0.51, "0 to 1.5 eV": 0.46}, "shares_at_the_fermi_level_percent": {"Ca 3d": 48, "Au 5d": 3, "P 3p": 2, "the rest": 47}, "states_at_the_fermi_level_per_eV_per_atom_of_its_element": {"Ca 3d": 0.39, "Au 5d": 0.031, "P 3p": 0.12}}, "structure": {"cell": {"a": 5.02, "b": 7.21, "c": 15.359}, "sites": [["Ca", "4g", 0, 0.2621, 0], ["Ca", "8l", 0, 0.2425, 0.3389], ["Au", "2b", 0, 0.5, 0.5], ["Au", "4i", 0, 0, 0.1652], ["Au", "4j", 0.5, 0, 0.3165], ["P", "2c", 0.5, 0.5, 0]], "relaxed_in": "r²SCAN", "starting_structure": "a guess, made by putting other elements into a known structure and scaling its cell"}, "ground_state": {"method": "r²SCAN", "program": "our DFT code", "energy_above_hull_meV_per_atom": 49, "magnetic_order": "none"}, "notes_on_the_results": {"notes": ["Within 1.5 eV of the Fermi level the density of states, per eV and atom and averaged over about 0.1 eV, is highest (0.55) at +0.20 eV. Within 1.5 eV of the Fermi level it is lowest (0.080) at −1.05 eV.", "The rest of the states lies in shells that aren't named, such as most elements' outer s, or in no orbital, as between the atoms. At the Fermi level it is so large that the named shells are a poor description. Most metals' empty p shells aren't projected on, so their neighbours' counts and shares take in part of that weight."]}, "run_times": {"this_property": ["Our DFT code, r²SCAN single point with density of states, 2 runs (12 atoms, 8×8×8 k-mesh, 14×14×14 k-mesh for the density of states): 50 to 58 s each on 16 vCPUs (AMD EPYC).", "Of these, the runs added for the analysis of the shells (methods run: r²SCAN) used 13 vCPU-minutes.", "Of these, the runs added for the analysis of the Fermi level (methods run: r²SCAN) used 15 vCPU-minutes.", "A calculation may also rest on runs that weren't added for it."]}}